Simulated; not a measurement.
{"formula": "La4Al", "space_group": "I4/m", "property": "plasma frequency and Fermi velocity", "method": {"name": "r²SCAN", "program": "The DFT code and BoltzTraP2 26.3.1", "known_error": "In our tests on 28 metals, its plasma frequencies missed the measured ones by 13% in the median and were mostly too high, most of all in the magnets Fe and FeSn, at 1.7 and 2.6 times the measured."}, "notes": ["BoltzTraP2 interpolated the bands from 1352 irreducible k-points. The sums over the Fermi surface are at 300 K, without spin–orbit coupling. The plasma frequency is Drude's, unscreened. All electrons are taken to have one mean free path λ, which isn't calculated. Correlations that make electrons heavier are left out."], "values": {"plasma_frequency_eV": 3.64, "rms_fermi_velocity_1e5_m_per_s": 3.91, "resistivity_times_mean_free_path_1e-16_ohm_m2": 15.4, "lowest_plasma_frequency_eV": 3.25, "highest_plasma_frequency_eV": 4.31, "resistivity_times_mean_free_path_along_best_axis_1e-16_ohm_m2": 10.9, "resistivity_times_mean_free_path_along_worst_axis_1e-16_ohm_m2": 19.3}, "structure": {"cell": {"a": 8.034, "c": 4.925}, "sites": [["La", "8h", 0.2055, 0.3815, 0], ["Al", "2a", 0, 0, 0]], "relaxed_in": "r²SCAN", "starting_structure": "a guess, made by putting other elements into a known structure and scaling its cell"}, "ground_state": {"method": "r²SCAN", "program": "dft", "energy_above_hull_meV_per_atom": 51, "magnetic_order": "none"}, "notes_on_the_results": {"notes": ["The plasma frequency is 3.25 eV in the ab plane and 4.31 along c, with a root mean square of 3.64. On their own k-mesh, these sums have 1.05 states per eV and atom at the Fermi level.", "The resistivity times λ is 19.3 × 10⁻¹⁶ Ω m² in the ab plane and 10.9 along c, with a harmonic mean of 15.4."]}, "run_times": {"this_property": ["r²SCAN single point with band energies, 2 runs (5 atoms, 320 k-points): 22 s (bands at 75 k-points) and 27 s (bands at 181 k-points) on 4 vCPUs (Intel Xeon).", "r²SCAN single point with band energies, 5 runs (5 atoms, 320 k-points): from 7 s (bands at 320 k-points) to 26 s (bands at 1,352 k-points) on 16 vCPUs, summing to 64 s.", "BoltzTraP2, band interpolation and Boltzmann transport, 4 runs (5 atoms, 8 bands): from 4 s (75 irreducible k-points) to 15 s (1,352 irreducible k-points) on 4 vCPUs (AMD EPYC), summing to 29 s.", "Together these used 22 vCPU-minutes."]}}